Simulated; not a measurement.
{"formula": "Ca3P3N7", "space_group": "P2/c", "property": "elastic stiffness", "method": {"name": "r²SCAN, from the stresses under strains of about 1% with the atoms relaxed, at 0 K", "program": "dft", "known_error": "In our tests of r²SCAN on semiconductors and insulators without moments, the bulk modulus was typically 6% from the measured one (167 crystals), and the shear modulus 4%, mostly too high (57)."}, "notes": ["The constants are the independent ones, in Voigt's notation, with x along a and y in the plane of a and b.", "The first three moduli are a polycrystal's, as Hill's means of Reuss's and Voigt's bounds, and they give the sound speeds and the Debye temperature. The hydrostatic bulk modulus is a single crystal's, in the limit of zero pressure. The minimum conductivity is Cahill's estimate of what vibrations alone would carry in the same solid fully disordered, at high temperature, and isn't the crystal's.", "An elastically stable crystal can still have unstable vibrations.", "The remaining notes are on the crystal's structure and ground state.", "The gap in r²SCAN is typically 20 to 30% too narrow, by our tests."], "caution": "Some of these results are doubtful; see the notes after them.", "structure": {"cell": {"a": 6.635, "b": 7.141, "c": 7.005, "beta": 104.67}, "sites": [["Ca", "2e", 0, 0.0276, 0.25], ["Ca", "4g", 0.2328, 0.4011, 0.935], ["P", "2f", 0.5, 0.1419, 0.25], ["P", "4g", 0.3197, 0.2102, 0.5754], ["N", "2f", 0.5, 0.6954, 0.25], ["N", "4g", 0.0969, 0.2886, 0.5728], ["N", "4g", 0.3192, 0.0196, 0.0976], ["N", "4g", 0.3791, 0.2805, 0.3684]], "relaxed_in": "r²SCAN", "starting_structure": "a guess, made by putting other elements into another crystal's structure, and relaxing or resizing it with learned potentials"}, "values": {"bulk_modulus_GPa": 106, "shear_modulus_GPa": 50.6, "young_modulus_GPa": 131, "poisson_ratio": 0.29, "elastically_stable": true, "elastic_constants_GPa": {"C11": 276, "C12": 85.5, "C13": 89.9, "C22": 159, "C23": 44.7, "C33": 161, "C44": 25.1, "C55": 107, "C66": 50.6, "C15": -35.2, "C25": 15.9, "C35": -52.1, "C46": -16.4}, "density_g_per_cm3": 3.22, "hydrostatic_bulk_modulus_GPa": 96.9, "bulk_modulus_bounds_GPa": [96.9, 115], "shear_modulus_bounds_GPa": [39.6, 61.6], "universal_anisotropy_index": 3.0, "bulk_over_shear_modulus": 2.1, "young_moduli_along_x_y_z_GPa": [196, 118, 109], "linear_compressibilities_along_x_y_z_per_TPa": [0.92, 4.09, 5.31], "longitudinal_sound_speed_km_per_s": 7.34, "transverse_sound_speed_km_per_s": 3.96, "mean_sound_speed_km_per_s": 4.42, "debye_temperature_K": 570, "minimum_lattice_thermal_conductivity_W_per_m_K": 1.6}, "ground_state": {"method": "r²SCAN", "program": "dft", "energy_above_hull_meV_per_atom": 16, "magnetic_order": "none"}, "notes_on_the_results": {"notes": ["The crystal is so anisotropic that its polycrystal's shear modulus, and what follows from that, is only a rough guide."]}, "run_times": {"this_property": ["r²SCAN relaxation in a fixed cell for the elastic constants, 9 runs (26 atoms, 60 k-points): from 10 s (2 steps) to 30 s (7 steps) on 16 vCPUs (AMD EPYC), summing to 3.3 min."]}}